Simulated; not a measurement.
{"property": "how strain changes a point defect's energies", "host": "zinc-blende ZnS", "formula": "ZnS", "defect": "Cl on a site of S paired with Na on a site of Zn", "symbol": "Cl_S–Na_Zn", "method": "Plane-wave PAW DFT in our DFT code, in a supercell of 256 sites with one k-point away from Γ, Gaussian smearing of 0.01 eV and no symmetry, at 0 K and without vibrations, dispersion or spin–orbit coupling. Each charge starts from its own lowest site, structure and spin, which a search of many sites, rebonded shapes and random moves had found in r²SCAN and HSE06, without strain and with an older build. Other low shapes or spins were tried again here, and any that came lower was taken. HSE06 relaxed the atoms to 0.005 eV/Å without strain, and to 0.01 at each strain of the series. DD-r²SCAN and r²SCAN each moved the atoms again, without strain. Each method has its own lattice and elastic constants, and its cutoff's middle is 390 eV in HSE06, 450 eV in DD-r²SCAN and 450 eV in r²SCAN. DD-r²SCAN is a dielectric-dependent global hybrid on r²SCAN, whose 18.4% of exact exchange is the inverse of r²SCAN's optical permittivity. G₀W₀ gives only the slope of the host's gap, on r²SCAN's orbitals and lattice and among 6×6×6 k-points. Each relaxed cell was searched for lower electronic states. A strained one starts from the unstrained structure and magnetic order, so another form may come lower under strain. Dipoles come from the stress less the perfect supercell's, averaged over the defect's own symmetry.", "known_error": "Against measurements, and as a share of their mean size, HSE06 missed the volumes of 12 dopants in Si, Ge, GaAs and diamond by 20% on average, the pressure shifts of 16 levels in Si, Ge, GaAs and InP by 19%, and the traceless dipoles of 6 defects in Si and diamond by 26%, with every clear sign right. Most of those levels' shifts are largely the band's own. No other host was checked, and so no oxide or nitride.", "definitions": "Strain and stress are positive in tension. The conventional cell's a lies along x and its b in the plane of x and y, and tensors are listed as xx, yy, zz, yz, xz and xy. The elastic dipole is minus the formation energy's slope in the strain, with the atoms' chemical potentials fixed. The relaxation volume is that energy's slope in the pressure, where 1 Å³ is 6.24 meV/GPa. It's the crystal's change of volume at a fixed number of sites. An atom's listed neighbours are only its nearest, and may leave out bonds that are over about a tenth longer. Under biaxial strain the crystal is a film on the named plane with a free face, and under uniaxial stress a bar along the named direction with free sides, both by linear elasticity. Slopes are for the printed orientation under each equivalent plane or direction. The series takes at each sign the one that lowers the energy most, as if the defect could turn.", "notes": [], "host_crystal": {"space_group": "F-43m", "a_b_c_Å": {"HSE06": [5.425, 5.425, 5.425], "DD-r²SCAN": [5.393, 5.393, 5.393], "r²SCAN": [5.39, 5.39, 5.39]}, "volume_per_atom_Å3": {"HSE06": 19.96, "DD-r²SCAN": 19.61, "r²SCAN": 19.58}, "bulk_modulus_GPa": {"HSE06": 75, "DD-r²SCAN": 80, "r²SCAN": 79}, "elastic_constants_in_HSE06_GPa": {"C11": 103, "C12": 61, "C44": 48}, "band_gap_eV": {"HSE06": 3.28, "DD-r²SCAN": 3.93, "r²SCAN": 2.71}, "gap_under_pressure_meV_per_GPa": {"HSE06": 63.2, "DD-r²SCAN": 61.6, "r²SCAN": 58.5, "G₀W₀": 63.8}}, "states": [{"charge": 0, "net_spin_μB": 0, "structure_in_HSE06": {"point_group_within_0.04_Å": "3m", "in_words": "One Na has 3 S at 2.58 Å and 1 Cl at 2.59 Å, and lies on a site of Zn, which in the perfect crystal has 4 neighbours at a mean 2.35 Å. One Cl has 3 Zn at 2.52 Å and 1 Na at 2.59 Å, and lies 0.37 Å from a site of S, which in the perfect crystal has 4 neighbours at a mean 2.35 Å.", "nearest_atoms_Å": ["Na 0.75 0.75 -0.75", "Cl -0.75 -0.75 0.75", "Zn 0.96 -2.06 2.06", "Zn -2.06 -2.06 -0.96", "Zn -2.06 0.96 2.06", "S 2.28 2.28 0.64", "S 2.28 -0.64 -2.28", "S -0.64 2.28 -2.28"]}, "Bader_charges_and_volumes_in_HSE06": "Na +0.84 e and 9.1 Å³; Cl -0.70 e and 28.6 Å³; the perfect host's S -0.98 e and 26.7 Å³; the perfect host's Zn +0.98 e and 13.2 Å³", "elastic_dipole_eV": {"HSE06": [7.4, 7.4, 7.4, 0.1, 0.1, -0.1], "DD-r²SCAN": [7.6, 7.6, 7.6, 0.0, 0.0, 0.0], "r²SCAN": [7.6, 7.6, 7.6, 0.0, 0.0, 0.0]}, "relaxation_volume_Å3": {"HSE06": 15.8, "DD-r²SCAN": 15.1, "r²SCAN": 15.4}, "slopes_of_the_formation_energy": {"meV_per_%_of_biaxial_strain": {"(0 0 1), (0 1 0), (1 0 0)": {"HSE06": -61, "DD-r²SCAN": -60, "r²SCAN": -61}}, "meV_per_%_of_strain_under_uniaxial_stress": {"[1 1 0], [1 0 -1], [0 1 -1]": {"HSE06": -30, "DD-r²SCAN": -31, "r²SCAN": -31}, "[1 -1 0], [0 1 1], [1 0 1]": {"HSE06": -32, "DD-r²SCAN": -31, "r²SCAN": -31}}}}], "agreement_of_the_methods": "Each of the defect's volumes and slopes has 3 methods. Of the 4 that aren't close to zero, they agree on every sign, and their range is a median 3% of the largest size. With r²SCAN in VASP at 600 eV, on the same lattice, elastic constants and k-points, the relaxation volume of the charge 0 is 15.1 Å³ against 15.4, which differs by 2% of the host's volume per atom. Its dipole's components change by up to 0.2 eV and its principal values by 0.2, of at most 7.6.", "series_in_HSE06": {"hydrostatic_pressure": {"volume_change_%": [-1.5, 0.0, 1.5], "pressure_GPa": [1.16, 0.0, -1.09], "band_gap_eV": [3.355, 3.284, 3.213], "charge_0": {"change_in_formation_energy_meV": [111, 0, -111], "mean_distance_from_Na_to_its_3_nearest_S_Å": [2.563, 2.577, 2.591], "mean_distance_from_Cl_to_its_3_nearest_Zn_Å": [2.499, 2.517, 2.535]}}, "biaxial_strain_on_(0 0 1)_unless_another_is_named": {"strain_%": [-2.0, -1.0, 0.0, 1.0, 2.0], "stress_GPa": [-1.97, -0.95, 0.0, 0.9, 1.75], "volume_change_per_unit_strain": 0.82, "band_gap_eV": [3.3, 3.295, 3.284, 3.194, 3.108], "charge_0": {"change_in_formation_energy_meV": [106, 57, 0, -65, -136], "mean_distance_from_Na_to_its_3_nearest_S_Å": [2.559, 2.568, 2.577, 2.586, 2.595], "mean_distance_from_Cl_to_its_3_nearest_Zn_Å": [2.499, 2.508, 2.517, 2.527, 2.537]}}, "uniaxial_stress_along_[1 1 0]_unless_another_is_named": {"strain_%": [-1.0, 0.0, 1.0], "stress_GPa": [-0.96, 0.0, 0.93], "volume_change_per_unit_strain": 0.42, "band_gap_eV": [3.26, 3.284, 3.237], "charge_0": {"direction": ["[1 1 0]", null, "[1 -1 0]"], "change_in_formation_energy_meV": [28, 0, -35], "mean_distance_from_Na_to_its_3_nearest_S_Å": [2.572, 2.577, 2.581], "mean_distance_from_Cl_to_its_3_nearest_Zn_Å": [2.515, 2.517, 2.525]}}}, "run_times": ["r²SCAN relaxation and search for lower states of the perfect supercell, in our DFT code (256 atoms): 191 s on 32 vCPUs (AMD EPYC).", "r²SCAN relaxation, in our DFT code, 2 runs (256 atoms): 155 to 247 s each on 16 vCPUs (Intel Xeon 6975P-C).", "HSE06 relaxation and search for lower states of the perfect supercell, in our DFT code (256 atoms): 50 s on one H200.", "HSE06 relaxation and search for lower states, in our DFT code (256 atoms): 63 s on one H100.", "HSE06 relaxations and searches for lower states under strain of the perfect supercell, in our DFT code, 4 runs (256 atoms): 87 to 178 s each on one H200.", "HSE06 relaxations and searches for lower states under strain, in our DFT code (256 atoms): 469 s on one H100.", "DD-r²SCAN relaxation and search for lower states of the perfect supercell, in our DFT code (256 atoms): 86 s on one H200.", "DD-r²SCAN relaxation and search for lower states, in our DFT code (256 atoms): 86 s on one H100.", "r²SCAN relaxation and search for lower states, in our DFT code (256 atoms): 271 s on 32 vCPUs (AMD EPYC 9755)."]}